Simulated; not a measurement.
{"reaction": "Co(Me-amd)2 + AlCl3 → Co(Me-amd)Cl + Al(Me-amd)Cl2", "what": "Exchange of ligands in the gas: Me-amd on Co changes places with Cl on the Al of AlCl3.", "abbreviations": {"Me-amd": "N,N'-dimethylacetamidinate, C4H9N2"}, "about": "One reaction of two uncharged molecules in the gas. The first is a precursor for atomic layer or chemical vapour deposition, a fragment of one or the product of its earlier exchanges, and the other a co-reactant, etchant, by-product or radical that it may meet. Such reactions run where doses overlap, and are only analogues of those on a surface. The reaction was listed by rule, so the same pair may react faster in another way, and its molecules may never have been made. Each is taken as a monomer, though some, such as BH3 and many of Al's, dimerise. Formulas show which atoms are joined, and no multiple bonds.", "method": {"program": "PySCF 2.15.1, in Gaussian basis sets with density fitting. Elements beyond Kr have scalar-relativistic core potentials, and lighter ones no relativity.", "search": "The learned potential OrbMol-v2 searched each molecule's shapes, conformers and spins. It sought the path from random guesses with the bonds half made, and by drawing the free molecules together, and followed each saddle down on both sides. Isomers of one complex are taken to interconvert freely.", "structures": "The lowest few forms of each molecule and the lowest path's saddles were relaxed in ωB97X-D3(BJ), in def2-TZVP with def2-SVP on C and H. So were that path's intermediates, and the reactants' complex and the deepest one where the potential binds them by over 34 kJ/mol, in one whole spin. That functional also gave the harmonic vibrations (by finite differences), the dipoles, the Mayer bond orders and the Hirshfeld charges, whose free atoms are spherical, spin-restricted Hartree–Fock ones.", "energies": "Single points on those structures in def2-TZVPD, with no counterpoise correction. ωB97M-V is the main method, and each molecule has the spin that is lowest in it. Open shells are unrestricted, and so is a singlet saddle, pair's complex or molecule with a partly filled d shell, where ωB97X-D3(BJ) finds that lower. Those states were tested for stability only in that functional, from which the others start. The d⁰ molecules of Cr, Ru and Os were tested too, unless a doubt says otherwise, but are taken as open shells only where all four functionals prefer that by 8 kJ/mol or more, since exact exchange favours it. Other singlet molecules are restricted and untested. r²SCAN has no exact exchange, and usually puts barriers too low. Spin–orbit coupling is left out, but for the levels of free O, OH and halogen atoms, which are from separate first-order PBE0 runs in our DFT code.", "thermal_terms": "Ideal gases at 1 bar, of rigid rotors with unscaled harmonic vibrations, each in one conformer. The entropy of modes under about 100 cm⁻¹ is damped by Grimme's formula. All the methods share these terms.", "rates": "Transition-state theory from the free reactants over each saddle, with Eckart's tunnelling. That is in series with their meeting, as hard spheres 5 Å across, and with the products' parting, by detailed balance with such a meeting (or for a single product, with its falling apart at kT/h). They're forward rates, in the limit of high pressure, with any complex in a steady state. An error of 10 kJ/mol changes one eightfold at 300 °C. The shared entropies' error can be tenfold too, and isn't in the spread."}, "known_errors": ["Against measurements on small molecules, ωB97M-V missed three of our five marks. Its reaction enthalpies are off by 7 kJ/mol on average (8%) in 27 cases with no transition metal, which passed, and by 20 (24%) in 14 with one, which missed. Its 16 rates of abstraction are off threefold on average, which passed. Its 12 other rates are off twentyfold, and their changes between like cases by 106%, which missed. The worst are its only two of transition metals: Ti(NMe2)4 with NH3 is ten million times too slow, for no known reason, and Fe(CO)4 with H2, which changes spin, 20,000 times too fast. Its 20 activation energies are off by 7 kJ/mol (42%), which missed. In that order CCSD(T), which lacks that Ti case, is off by 6%, 16%, elevenfold, eightfold and 21%. Four more cases have no calculated rate. Nearly all the rates are of silanes and germanes, and none is of Mo, W, Ru, Rh or Ir, nor of an exchange between centres, a silylation, an addition to an oxo or a transfer of O.", "In 47 random cases with a rate, most of them small, a separate search from other random starts gave one over ten times higher in 1 (2%), by 300,000 times, and over ten times lower in 2.", "DFT refines only the potential's lowest saddle for a stage, unless that fails. "], "molecules": {"Co(Me-amd)2": {"spin": "quartet", "other_spins_over_it_kJ_mol": {"doublet": {"ωB97M-V": 30.2, "PW6B95-D3(BJ)": 22.3, "PBE0-D3(BJ)": 30.6, "r²SCAN-D4": 2.8}}, "reacting_bonds": ["Co–N 2.03 Å, order 0.54; summed over that group's 2 donor atoms, 1.08"], "charges_e": ["Co +0.37"], "dipole_D": 0.03, "symmetry_number": 4}, "AlCl3": {"spin": "singlet", "reacting_bonds": ["Al–Cl 2.07 Å, order 1.27"], "charges_e": ["Al +0.54"], "dipole_D": 0.0, "symmetry_number": 6}, "Co(Me-amd)Cl": {"spin": "quartet", "reacting_bonds": ["Co–Cl 2.15 Å, order 1.01"], "charges_e": ["Co +0.39"], "dipole_D": 6.4, "symmetry_number": 2}, "Al(Me-amd)Cl2": {"spin": "singlet", "reacting_bonds": ["Al–N 1.90 Å, order 0.73; summed over that group's 2 donor atoms, 1.46"], "charges_e": ["Al +0.46"], "dipole_D": 6.82, "symmetry_number": 2}}, "reaction_enthalpy_at_298_K_kJ_mol": {"ωB97M-V": -106.0, "PW6B95-D3(BJ)": -108.7, "PBE0-D3(BJ)": -109.0, "r²SCAN-D4": -107.3, "range": "3.0 kJ/mol, 3% of their mean size", "signs": "agree"}, "of_which_zero_point_kJ_mol": 3.4, "reaction_entropy_at_298_K_J_mol_K": 16.2, "ωB97M-V_reaction_free_energy_at_1_bar_kJ_mol": {"100 °C": -111.6, "200 °C": -112.5, "300 °C": -113.2, "400 °C": -113.9}, "paths": [{"whole_spin": "quartet", "tries": 84, "path": "The lowest found. A lower one may exist.", "stages": [{"no_barrier": "On the potential the free reactants can fall together into an intermediate with both the old and the new bonds with no barrier. ωB97X-D3(BJ) single points at 23 places on that approach, from +5 to -239 kJ/mol over those molecules in their lowest spins, show none over 4 kJ/mol, though one between two of them wouldn't show, and that functional and basis tend to bind more than ωB97M-V does."}, {"no_barrier": "On the potential the free products can fall together into an intermediate with both the old and the new bonds with no barrier. ωB97X-D3(BJ) single points at 22 places on that approach, from +6 to -93 kJ/mol over those molecules in their lowest spins, show none over 4 kJ/mol, though one between two of them wouldn't show, and that functional and basis tend to bind more than ωB97M-V does."}], "lowest_complexes_found": [{"what": "the products' complex", "enthalpy_over_the_free_reactants_at_298_K_kJ_mol": {"ωB97M-V": -279.0, "PW6B95-D3(BJ)": -274.9, "PBE0-D3(BJ)": -280.1, "r²SCAN-D4": -279.0, "range": "5.2 kJ/mol, 2% of their mean size", "signs": "agree"}, "entropy_at_298_K_J_mol_K": -212.5, "parting": ["Co–N 2.01 Å, order 0.53", "Al–Cl 5.04 Å, order 0.00"], "forming": ["Co–Cl 2.21 Å, order 0.90", "Al–N 1.87 Å, order 0.86; summed over that group's 2 donor atoms, 0.90"], "other_bonds_between_the_two": ["Co–Cl 2.39 Å, order 0.46", "N–Al 1.86 Å, order 0.85"], "charge_on_the_first_reactants_atoms_e": 0.29, "spin_on_them": 2.82}, {"what": "an intermediate with both the old and the new bonds", "enthalpy_over_the_free_reactants_at_298_K_kJ_mol": {"ωB97M-V": -228.5, "PW6B95-D3(BJ)": -230.5, "PBE0-D3(BJ)": -229.5, "r²SCAN-D4": -231.0, "range": "2.5 kJ/mol, 1% of their mean size", "signs": "agree"}, "entropy_at_298_K_J_mol_K": -196.2, "parting": ["Co–N 2.02 Å, order 0.55", "Al–Cl 2.17 Å, order 0.91"], "forming": ["Co–Cl 2.52 Å, order 0.33", "Al–N 1.86 Å, order 0.86"], "other_bonds_between_the_two": ["Co–Cl 2.52 Å, order 0.33"], "charge_on_the_first_reactants_atoms_e": 0.13, "spin_on_them": 2.92}]}], "rates": {"no_saddle": "The methods enter only by the reaction's free energy, so their agreement says nothing of the rate's error.", "°C": [100, 200, 300, 400], "log10_rate_constant_cm3_per_molecule_and_s": {"hard spheres": [-9.6, -9.6, -9.5, -9.5]}, "ωB97M-V_log10_chance_per_collision": [0.0, 0.0, 0.0, 0.0], "ωB97M-V_limited_at_300_°C_by": "the reactants' meeting, so this is only a ceiling, and the need to line up can make the real rate far lower"}, "doubts": ["Some of these results are doubtful; see the notes after them."], "notes_on_the_results": {"doubts": ["At 100 °C and 1 bar a complex's free energy in ωB97M-V is 88 kJ/mol under both the free reactants' and the products'. So once collisions have cooled it the pair can be held there, and the products may come far more slowly than this rate, which counts only free reactants."]}, "run_times": ["search over shapes, conformers and spins, with the learned potential OrbMol-v2 (31 atoms): 229 s on 16 vCPUs (AMD EPYC).", "ωB97X-D3(BJ) relaxations and vibrations, and single points in four functionals, in PySCF (31 atoms): 16,410 s on 16 vCPUs (AMD EPYC).", "search over shapes, conformers and spins, with the learned potential OrbMol-v2, 3 runs (4 to 18 atoms): 13 to 74 s each on 4 vCPUs (AMD EPYC, Intel Xeon).", "ωB97X-D3(BJ) relaxations and vibrations, and single points in four functionals, in PySCF (4 atoms): 68 s on 4 vCPUs (AMD EPYC).", "ωB97X-D3(BJ) relaxations and vibrations, and single points in four functionals, in PySCF, 2 runs (17 to 18 atoms): 1,350 to 3,818 s each on 8 vCPUs (AMD EPYC, Intel Xeon).", "search for a reaction's path, with the learned potential OrbMol-v2 (35 atoms): 1,172 s on 16 vCPUs (Intel Xeon).", "ωB97X-D3(BJ) single points along a path, in PySCF, 2 runs (35 atoms): 11,957 to 19,493 s each on 32 vCPUs (AMD EPYC).", "ωB97X-D3(BJ) relaxation of a complex, its vibrations, and single points in four functionals, in PySCF, 2 runs (35 atoms): 17,011 to 22,430 s each on 32 vCPUs (AMD EPYC)."]}